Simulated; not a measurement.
{"formula": "Ba2GdPaO6", "space_group": "C2/m", "property": "magnetic ordering temperature, exchange couplings and magnons", "method": {"name": "r²SCAN fit to collinear orders' energies, with a classical Monte Carlo", "program": "The DFT code and UppASD 6.0.2", "known_error": "Our tests had too few crystals with such spins to give its error."}, "notes": ["These values belong to the calculated collinear order, which may well not be the real one, and another order would have others.", "The couplings are from the energies of collinear orders, with the relaxed crystal held. 18 runs were made, in cells of up to 40 atoms. The k-meshes have 16 to 36 points.", "The model leaves out anisotropy, which can hold a collinear order against a small gain.", "The Curie–Weiss temperature is much rougher than an ordering temperature, and can have the wrong sign where couplings compete.", "A coupling's neighbours are the number of such pairs that an atom of its first site has, on average.", "With the same couplings, quantum spins S would have mean-field and Curie–Weiss temperatures (S + 1)/S times as large as these classical ones.", "The model leaves out the spins' dipolar energy, which matters where they order at a few kelvin.", "The values leave out spin–orbit coupling.", "The remaining notes are on the crystal's structure and ground state.", "Few compounds of Pa have been made, so a missing competing phase is likelier than usual.", "The gap in r²SCAN is typically 20 to 30% too narrow, by our tests.", "With spin–orbit coupling a gap in r²SCAN is usually too narrow, so it needn't be nearer the real one than the gap without.", "r²SCAN can choose the wrong magnetic order, or give one to a crystal that really has none."], "caution": "Some of these results are doubtful; see the notes after them.", "structure": {"cell": {"a": 10.756, "b": 6.213, "c": 6.263, "beta": 125.56}, "sites": [["Ba", "4i", 0.25, 0, 0.7404], ["Gd", "2a", 0, 0, 0], ["Pa", "2d", 0, 0.5, 0.5], ["O", "4i", 0.2576, 0, 0.1749], ["O", "8j", 0.0462, 0.256, 0.3033]], "relaxed_in": "r²SCAN", "starting_structure": "a guess, made by putting other elements into another crystal's structure, and relaxing or resizing it with learned potentials"}, "values": {"curie_temperature_K": null, "mean_field_temperature_K": null, "curie_weiss_temperature_K": -0.99, "model_keeps_the_order": false, "magnon_bandwidth_meV": null, "mean_spins_with_what_they_induce_μB": {"Gd": 7.0}, "chief_couplings": [{"pair": "Gd–Gd", "distance_Å": 6.21, "neighbours": 4, "J_meV": -0.03}, {"pair": "Gd–Gd", "distance_Å": 6.21, "neighbours": 4, "J_meV": -0.02}, {"pair": "Gd–Gd", "distance_Å": 6.21, "neighbours": 2, "J_meV": -0.01}, {"pair": "Gd–Gd", "distance_Å": 6.26, "neighbours": 2, "J_meV": -0.02}, {"pair": "Gd–Gd", "distance_Å": 8.75, "neighbours": 2, "J_meV": 0.0}, {"pair": "Gd–Gd", "distance_Å": 8.82, "neighbours": 4, "J_meV": 0.0}]}, "ground_state": {"method": "r²SCAN", "program": "dft", "energy_above_hull_meV_per_atom": 0, "magnetic_order": "ferromagnetic", "kind_of_order_is_decided_in_this_method": false}, "notes_on_the_results": {"notes": ["They are fitted to E = −Σ J e·e over pairs of unit vectors, so a positive J favours parallel spins. There are 6 couplings, out to 8.8 Å, which take in those of longer bonds. The fit misses the energies by 0.00 meV per spin, where those energies span 0.17 meV per spin. One of the orders lies 0.17 meV per spin below the calculated order.", "All of one atom's couplings add up to: Gd −0.26 meV.", "Cooled in UppASD, the model ends in a spiral with a period of about 8.8 Å, 0.17 meV per spin below this order. In that state the Gd–Gd pairs at 6.21 Å that are parallel in this order have a mean cosine of −0.36, and the Gd–Gd pairs at 6.26 Å that are parallel in this order have a mean cosine of +0.02.", "In a classical Monte Carlo (UppASD) the cooled state orders at 0.17 K, against 0.36 K in mean field. Since that state isn't the collinear order that was calculated, neither of its temperatures is given as a value.", "The remaining notes are on the crystal's structure and ground state.", "Learned potentials relaxed some other structures of this formula and put them higher, and DFT didn't calculate them, so one may still be lower.", "The magnetic order is undecided, since the lowest states are too close to rank with confidence.", "The gap depends on the order: in r²SCAN and on the same k-points, another state, with opposed spins and no net moment, has a gap that is 0.07 eV wider."]}, "run_times": {"this_property": ["r²SCAN single point, 6 runs (20 atoms, spin-polarised): from 17 s (30 k-points) to 62 s (36 k-points) on 4 vCPUs, summing to 5.0 min.", "r²SCAN single point, 12 runs (spin-polarised): from 14 s (20 atoms, 32 k-points) to 31 s (40 atoms, 18 k-points) on 16 vCPUs (Intel Xeon), summing to 4.3 min.", "UppASD, classical Heisenberg Monte Carlo temperature scan with the model's ground state (1 spin and 9 couplings per cell, supercells of some thousands of spins): 28 s on 16 vCPUs (AMD EPYC).", "Together these used 96 vCPU-minutes."]}}